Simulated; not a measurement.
{"subject": "Diffusion of Sn in place of Cu, with one Cu vacancy, along the (211) twin boundary of CuAl2 (θ phase)", "series": ["Vacancies, alone or with a guest, diffusing along the (211) twin boundary of CuAl2 (θ phase), in which the moving element changes", "Diffusion of Sn in place of Cu, with one Cu vacancy, along grain boundaries of CuAl2 (θ phase), in which the boundary changes"], "method": "Plane-wave PAW r²SCAN, at a cutoff of 450 eV, with no spin–orbit coupling, zero-point energy, tunnelling or entropy. The periodic cell has 144 sites and one defect, 8.4 Å from its images. Its size is fixed, as are the atoms at its second boundary, 14.1 Å away. The perfect crystal's cell has 96 sites, and meshes that are about as dense. A learned potential proposed the defect's forms and the hops between them, some of several atoms at once, within about 4.5 Å of the boundary. An optimiser of ours then relaxed on r²SCAN's forces the forms that might be lowest, and the forms and saddles of the lowest routes, aiming at 0.03 eV/Å, on 5 k-points and with a Gaussian smearing of 0.25 eV. Those runs had no spin. It passed by those of the host's hops that the potential, corrected by the case's DFT results, put about 0.3 eV or more under their route's top. Hops in which atoms pass from site to site in a ring round the cell, or that take an antisite about half its width from the rest of the defect, were left out. Each relaxed hop was traced from end to end, in steps that move no atom by more than about 1 Å, so a short one may have no points but its ends and its top. No frequencies were calculated. Each energy is a single point on 27 k-points, with a search for lower electronic states, extrapolated from a smearing of 0.15 eV. There the program solves a few k-points and interpolates to the rest, and the search's trials take a coarser mesh. The other methods are such single points on r²SCAN's deciding structures, on 27 k-points, scaled to their own volume of CuAl2: PBEsol (360 eV, lengths × 1.0011) and RPBE (360 eV, lengths × 1.0199). Lengths, charges and moments are r²SCAN's. A route is a chain of hops that carries Sn on without end, at least partly along the named direction, and its migration barrier is its highest point over that defect's lowest form. A guest and its vacancy or extra atom travel together, within about half the cell's width, so routes on which they part are left out. Of the host's atoms only Cu was sent from site to site, so forms and routes with antisites weren't sought, though any that turned up count. They could raise or lower the barrier. Each migration barrier counts from the lowest state in its own cell, so where the boundary binds the mover it can have a higher one than the crystal and still carry more.", "known_errors": "In random cases without a gap, a second search, twice as hard and on another potential, changed the easiest direction's value by 0.03 eV on average (2% of the mean value), and by over 0.1 eV in 4 of 32, and the other direction's by 0.02 eV on average (1% of the mean value), and by over 0.1 eV in 3 of 32. In tests, mostly of metals' grain boundaries, a new search in a cell of about twice the area changed the easiest direction's value by 0.15 eV on average (8% of the mean value), and by over 0.1 eV in 7 of 12, and the other direction's by 0.13 eV on average (6% of the mean value), and by over 0.1 eV in 3 of 11. One ordered boundary or interface at 0 K isn't a real one, which is more disordered and has many routes. ", "lab_check": "Too few measurements could be compared to pass or fail our migration barriers in conducting compounds. The mean error of r²SCAN was 1.56 eV for 3 loosely measured activation energies of guests in films of TiN (205% of their size, with all of ours too high). Such measurements disagree widely, and a film may have open gaps between its grains.", "clean_boundary": {"method": "r²SCAN", "crystal": "θ phase", "disorientation_deg": 68.16, "energy_J_m2": 0.283, "excess_volume_A": -0.0, "work_of_separation_J_m2": 2.2, "roomiest_hole_radius_A": 2.11, "roomiest_hole_radius_in_the_bulk_A": 1.85, "repeat_in_coincidence_cells": 1, "found_by": "A search of 873 trials on interatomic potentials, ranked by the learned PET-MAD, varied the grains' slide, the boundary's number of atoms and its repeat, at the crystal's composition. r²SCAN relaxed the lowest candidates, and this is the lowest of those that ended soundly, or the simplest that ties with it."}, "doubts": ["At the boundary a lone Cu vacancy's lowest route passes through antisites in r²SCAN. Those weren't sought systematically beside the guest, so the guest's barrier may be too high, and its values don't compare with that vacancy's.", "Some of these results are doubtful; see the notes after them."], "in_the_perfect_crystal": [{"defect": "Sn in place of Cu, with one Cu vacancy", "searched": {"PET-MAD": {"starts": 111, "forms": 47, "paths": 203}, "r²SCAN": {"forms": 12, "paths": 8, "further_tops_looked_at": 1}}, "forms": [{"form": "A", "Sn": {"neighbours_A": {"Cu": [2.55, 2.73], "Al": [2.8, 2.82, 2.83, 2.89, 3.03, 3.11, 3.14, 3.15, 3.18]}, "next_atom_beyond_those_A": 3.38, "Voronoi_volume_A3": 18.3, "from_the_nearest_Cu_site_A": 2.28, "Bader_charge_e": -0.61}, "antisites": ["Al on Cu, 4.9 Å from the empty site", "Sn on Al, 2.6 Å from the empty site"], "element_of_the_empty_site": "Cu", "emptiest_Cu_site_before_it_was_emptied": {"neighbours_A": {"Cu": [2.4, 2.4], "Al": [2.56, 2.56, 2.56, 2.56, 2.56, 2.56, 2.56, 2.56]}, "next_atom_beyond_those_A": 4.24, "Voronoi_volume_A3": 12.1}, "nearest_atom_to_that_site_now_A": 0.03, "Sn_to_that_A": 2.85, "host_atoms_well_off_their_sites": 1, "over_the_lowest_form_eV": {"r²SCAN": 0.0}}, {"form": "B", "Sn": {"neighbours_A": {"Cu": [2.57, 2.66, 2.72], "Al": [2.78, 2.85, 2.99, 2.99, 3.12, 3.12, 3.16, 3.17, 3.21, 3.28, 3.35]}, "next_atom_beyond_those_A": 4.02, "Voronoi_volume_A3": 17.8, "from_the_nearest_Cu_site_A": 2.41, "Bader_charge_e": -0.47}, "antisites": ["Al on Cu, 6.5 Å from the empty site", "Sn on Al, 2.6 Å from the empty site"], "element_of_the_empty_site": "Cu", "emptiest_Cu_site_before_it_was_emptied": {"neighbours_A": {"Cu": [2.4, 2.4], "Al": [2.56, 2.56, 2.56, 2.56, 2.56, 2.56, 2.56, 2.56]}, "next_atom_beyond_those_A": 4.24, "Voronoi_volume_A3": 12.1}, "nearest_atom_to_that_site_now_A": 0.02, "Sn_to_that_A": 4.33, "host_atoms_well_off_their_sites": 1, "over_the_lowest_form_eV": {"r²SCAN": 0.06}}, {"form": "C", "Sn": {"neighbours_A": {"Cu": [2.62, 2.69], "Al": [2.67, 2.77, 2.87, 2.98, 3.01, 3.13, 3.18, 3.21, 3.23, 3.28, 3.33, 3.38]}, "next_atom_beyond_those_A": 4.1, "Voronoi_volume_A3": 18.1, "from_the_nearest_Cu_site_A": 2.51}, "antisites": ["Al on Cu, 2.4 Å from the empty site", "Sn on Al, 2.6 Å from the empty site"], "element_of_the_empty_site": "Cu", "emptiest_Cu_site_before_it_was_emptied": {"neighbours_A": {"Cu": [2.4, 2.4], "Al": [2.56, 2.56, 2.56, 2.56, 2.56, 2.56, 2.56, 2.56]}, "next_atom_beyond_those_A": 4.24, "Voronoi_volume_A3": 12.1}, "nearest_atom_to_that_site_now_A": 2.27, "Sn_to_that_A": 2.51, "host_atoms_well_off_their_sites": 1, "over_the_lowest_form_eV": {"r²SCAN": 0.08}}, {"form": "D", "Sn": {"neighbours_A": {"Cu": [2.59, 2.64, 2.77], "Al": [2.71, 2.76, 3.03, 3.07, 3.09, 3.12, 3.13, 3.15]}, "next_atom_beyond_those_A": 3.37, "Voronoi_volume_A3": 18.4, "from_the_nearest_Cu_site_A": 2.48}, "antisites": ["Al on Cu, 2.6 Å from the empty site", "Al on Cu, 4.2 Å from the empty site", "Sn on Al, 3.1 Å from the empty site"], "element_of_the_empty_site": "Al", "emptiest_Cu_site_before_it_was_emptied": {"neighbours_A": {"Cu": [2.4, 2.4], "Al": [2.56, 2.56, 2.56, 2.56, 2.56, 2.56, 2.56, 2.56]}, "next_atom_beyond_those_A": 4.24, "Voronoi_volume_A3": 12.1}, "nearest_atom_to_that_site_now_A": 0.03, "Sn_to_that_A": 2.72, "host_atoms_well_off_their_sites": 2, "over_the_lowest_form_eV": {"r²SCAN": 0.87}}], "main_hops": [{"hop": 1, "between_forms": ["one that isn't listed", "one that isn't listed"], "atoms_that_move_A": [["Cu", 2.3]], "Cu_at_the_top": {"neighbours_A": {"Al": [2.39, 2.39, 2.41, 2.43]}, "next_atom_beyond_those_A": 3.06, "Voronoi_volume_A3": 15.7}, "top_over_the_lowest_form_eV": {"r²SCAN": 1.24}}, {"hop": 2, "between_forms": ["D", "D"], "atoms_that_move_A": [["Sn", 2.63]], "Sn_at_the_top": {"neighbours_A": {"Cu": [2.45, 3.2, 3.22], "Al": [2.71, 2.72, 2.88, 2.89, 2.93, 2.94]}, "next_atom_beyond_those_A": 3.7, "Voronoi_volume_A3": 20.7, "Bader_charge_e": -0.65}, "top_over_its_two_ends_eV": {"r²SCAN": [0.46, 0.46]}, "top_over_the_lowest_form_eV": {"r²SCAN": 1.33}}], "lowest_route_in_any_direction": {"hops_in_a_repeat": 20, "repeat_A": 4.8, "highest_hop": 2, "migration_barrier_eV": {"r²SCAN": 1.33, "PBEsol": 1.45, "RPBE": 1.18}}}], "at_the_boundary": [{"defect": "Sn in place of Cu, with one Cu vacancy", "searched": {"PET-MAD": {"starts": 542, "forms": 297, "paths": 467}, "r²SCAN": {"forms": 10, "paths": 5, "further_tops_looked_at": 3}}, "forms": [{"form": "A", "Sn": {"height_A": 1.59, "neighbours_A": {"Cu": [2.6, 2.97], "Al": [2.79, 2.83, 2.86, 2.88, 2.91, 3.0, 3.06, 3.08, 3.28]}, "next_atom_beyond_those_A": 3.48, "Voronoi_volume_A3": 18.5, "from_the_nearest_Cu_site_A": 2.35, "Bader_charge_e": -0.86}, "antisites": ["Al on Cu, 4.2 Å from the empty site", "Sn on Al, 2.6 Å from the empty site"], "element_of_the_empty_site": "Cu", "emptiest_Cu_site_before_it_was_emptied": {"height_A": 0.71, "neighbours_A": {"Cu": [2.38, 2.42, 2.47], "Al": [2.54, 2.55, 2.56, 2.57, 2.64, 2.67, 2.78]}, "next_atom_beyond_those_A": 3.09, "Voronoi_volume_A3": 12.7}, "nearest_atom_to_that_site_now_A": 0.21, "Sn_to_that_A": 2.63, "host_atoms_well_off_their_sites": 1, "over_the_lowest_form_eV": {"r²SCAN": 0.0}}, {"form": "B", "Sn": {"height_A": 1.24, "neighbours_A": {"Cu": [2.53, 2.76, 2.84], "Al": [2.75, 2.81, 2.99, 3.03, 3.09, 3.09, 3.11, 3.27]}, "next_atom_beyond_those_A": 3.31, "Voronoi_volume_A3": 18.8, "from_the_nearest_Cu_site_A": 2.25}, "antisites": ["Al on Cu, 2.4 Å from the empty site", "Sn on Al, 2.5 Å from the empty site"], "element_of_the_empty_site": "Cu", "emptiest_Cu_site_before_it_was_emptied": {"height_A": 0.71, "neighbours_A": {"Cu": [2.38, 2.42, 2.47], "Al": [2.54, 2.55, 2.56, 2.57, 2.64, 2.67, 2.78]}, "next_atom_beyond_those_A": 3.09, "Voronoi_volume_A3": 12.7}, "nearest_atom_to_that_site_now_A": 0.35, "Sn_to_that_A": 3.93, "host_atoms_well_off_their_sites": 1, "over_the_lowest_form_eV": {"r²SCAN": 0.07}}, {"form": "C", "Sn": {"height_A": 0.93, "neighbours_A": {"Cu": [2.65, 2.84], "Al": [2.7, 2.74, 2.74, 2.89, 2.94, 2.98, 3.12, 3.3]}, "next_atom_beyond_those_A": 3.43, "Voronoi_volume_A3": 18.6, "from_the_nearest_Cu_site_A": 0.59}, "emptiest_Cu_site_before_it_was_emptied": {"height_A": 1.82, "neighbours_A": {"Cu": [2.38, 2.46], "Al": [2.49, 2.52, 2.55, 2.57, 2.57, 2.61, 2.62, 2.71]}, "next_atom_beyond_those_A": 3.57, "Voronoi_volume_A3": 12.7}, "nearest_atom_to_that_site_now_A": 1.8, "Sn_to_that_A": 1.8, "over_the_lowest_form_eV": {"r²SCAN": 0.07}}, {"form": "D", "Sn": {"height_A": 1.0, "neighbours_A": {"Cu": [2.62, 2.7, 2.95], "Al": [2.74, 2.82, 2.89, 2.93, 2.98, 3.0]}, "next_atom_beyond_those_A": 3.34, "Voronoi_volume_A3": 18.5, "from_the_nearest_Cu_site_A": 0.75, "Bader_charge_e": -0.65}, "antisites": ["Al on Cu, 4.2 Å from the empty site", "Cu on Al, 2.6 Å from the empty site"], "atoms_between_sites": ["Sn"], "element_of_the_empty_site": "Cu", "emptiest_Cu_site_before_it_was_emptied": {"height_A": 0.71, "neighbours_A": {"Cu": [2.38, 2.42, 2.47], "Al": [2.54, 2.55, 2.56, 2.57, 2.64, 2.67, 2.78]}, "next_atom_beyond_those_A": 3.09, "Voronoi_volume_A3": 12.7}, "nearest_atom_to_that_site_now_A": 0.28, "Sn_to_that_A": 4.33, "host_atoms_well_off_their_sites": 2, "over_the_lowest_form_eV": {"r²SCAN": 0.18}}, {"form": "E", "Sn": {"height_A": 1.23, "neighbours_A": {"Al": [2.82, 2.91, 2.91, 3.01, 3.01, 3.04, 3.23, 3.32, 3.33, 3.41, 3.57], "Cu": [3.1]}, "next_atom_beyond_those_A": 3.62, "Voronoi_volume_A3": 21.7, "from_the_nearest_Cu_site_A": 1.43}, "antisites": ["Al on Cu, 4.9 Å from the empty site"], "atoms_between_sites": ["Al", "Cu", "Sn"], "element_of_the_empty_site": "Cu", "emptiest_Cu_site_before_it_was_emptied": {"height_A": 0.71, "neighbours_A": {"Cu": [2.38, 2.42, 2.47], "Al": [2.54, 2.55, 2.56, 2.57, 2.64, 2.67, 2.78]}, "next_atom_beyond_those_A": 3.09, "Voronoi_volume_A3": 12.7}, "nearest_atom_to_that_site_now_A": 0.27, "Sn_to_that_A": 3.59, "host_atoms_well_off_their_sites": 2, "over_the_lowest_form_eV": {"r²SCAN": 0.97}}], "main_hops": [{"hop": 1, "between_forms": ["E", "C"], "atoms_that_move_A": [["Cu", 2.35], ["Al", 2.08], ["Sn", 1.02], ["Al", 0.82]], "Sn_at_the_top": {"height_A": 1.12, "neighbours_A": {"Al": [2.78, 2.79, 2.79, 2.9, 2.96, 2.97, 3.07, 3.14, 3.2, 3.35], "Cu": [2.87, 3.46]}, "next_atom_beyond_those_A": 3.62, "Voronoi_volume_A3": 19.3}, "top_over_its_two_ends_eV": {"r²SCAN": [0.65, 1.55]}, "top_over_the_lowest_form_eV": {"r²SCAN": 1.62}}, {"hop": 2, "between_forms": ["one that isn't listed", "C"], "atoms_that_move_A": [["Cu", 2.56], ["Al", 2.27]], "Cu_at_the_top": {"height_A": 2.42, "neighbours_A": {"Al": [2.28, 2.28, 2.29, 2.47, 2.48], "Cu": [2.44], "Sn": [2.49]}, "next_atom_beyond_those_A": 3.8, "Voronoi_volume_A3": 13.0}, "top_over_the_lowest_form_eV": {"r²SCAN": 1.64}}, {"hop": 3, "between_forms": ["D", "E"], "atoms_that_move_A": [["Cu", 3.23], ["Sn", 0.81]], "Sn_at_the_top": {"height_A": 1.22, "neighbours_A": {"Al": [2.82, 2.85, 2.87, 2.93, 2.98, 3.09, 3.1, 3.35, 3.42, 3.53], "Cu": [3.09]}, "next_atom_beyond_those_A": 3.56, "Voronoi_volume_A3": 21.5}, "top_over_its_two_ends_eV": {"r²SCAN": [1.48, 0.68]}, "top_over_the_lowest_form_eV": {"r²SCAN": 1.65}}], "lowest_route_along_[01-1]": {"hops_in_a_repeat": 9, "repeat_A": {"[01-1]": 0.84, "normal to [01-1]": 4.8}, "highest_hop": 3, "migration_barrier_eV": {"r²SCAN": 1.65, "PBEsol": 1.65, "RPBE": 1.4}}, "lowest_route_along_the_normal_to_[01-1]": {"hops_in_a_repeat": 9, "repeat_A": {"[01-1]": 0.84, "normal to [01-1]": 4.8}, "highest_hop": 3, "migration_barrier_eV": {"r²SCAN": 1.65, "PBEsol": 1.65, "RPBE": 1.4}}}], "result": {"in the perfect crystal": {"migration_barrier_eV": {"r²SCAN": 1.33, "PBEsol": 1.45, "RPBE": 1.18}}, "along [01-1]": {"migration_barrier_eV": {"r²SCAN": 1.65, "PBEsol": 1.65, "RPBE": 1.4}}, "along the normal to [01-1]": {"migration_barrier_eV": {"r²SCAN": 1.65, "PBEsol": 1.65, "RPBE": 1.4}}, "segregation_energy_eV_negative_if_bound": {"r²SCAN": -0.65, "PBEsol": -0.61, "RPBE": -0.53}, "easiest_top_over_the_lowest_state_in_the_perfect_crystal_eV": {"r²SCAN": 1.0, "PBEsol": 1.04, "RPBE": 0.87}, "easiest_direction_less_the_perfect_crystal_eV": {"r²SCAN": 0.33, "PBEsol": 0.2, "RPBE": 0.22}, "agreement": "The methods agree on the sign. In r²SCAN, PBEsol and RPBE the migration barrier is higher along the boundary. They span 0.13 eV, or 39% of the largest.", "with_the_segregation_energy_counted": {"about": "That difference plus the segregation energy is the change in the activation energy of the flux that this defect carries, while it's dilute and in equilibrium with the perfect crystal. A strongly bound one soon fills its sites, and then gains less. Another defect may carry more.", "easiest_direction_less_the_perfect_crystal_eV": {"r²SCAN": -0.32, "PBEsol": -0.41, "RPBE": -0.31}, "agreement": "The methods agree on the sign. In r²SCAN, PBEsol and RPBE that flux has a lower activation energy along the boundary. They span 0.10 eV, or 24% of the largest."}, "log10_rates": {"about": "The common logarithm of (kT/h) exp(−E/kT), per second, with that migration barrier as E. The prefactor is assumed, and entropies and correlation are left out, so it may be off by a few powers of ten. It's for a defect that is already there.", "at_100_C": {"easiest direction": {"r²SCAN": -9.4, "PBEsol": -9.4, "RPBE": -6.0, "spread": 3.4}, "perfect crystal": {"r²SCAN": -5.1, "PBEsol": -6.7, "RPBE": -3.0, "spread": 3.7}}, "at_400_C": {"easiest direction": {"r²SCAN": 0.8, "PBEsol": 0.8, "RPBE": 2.7, "spread": 1.9}, "perfect crystal": {"r²SCAN": 3.2, "PBEsol": 2.3, "RPBE": 4.3, "spread": 2.0}}}}, "structures": {"of": "Sn in place of Cu, with one Cu vacancy, at the boundary, relaxed in r²SCAN", "cell_A": [[6.8402, -4.8015, 0.0], [1.689, 9.603, 0.0], [0.0, 0.0, 28.1067]], "boundary_at_z_A": 14.05, "symbols": "Al Al Al Al Al Al Al Al Al Al Al Al Al Al Al Al Cu Cu Cu Cu Cu Cu Cu Cu Al Al Al Al Al Al Al Al Al Al Al Al Al Al Al Al Al Al Al Al Al Al Al Al Al Al Al Al Al Al Al Al Al Al Al Al Al Al Al Al Al Al Al Al Al Al Al Al Al Al Al Al Al Al Al Al Al Al Al Al Al Al Al Al Al Al Al Al Al Al Al Al Al Al Al Al Al Al Al Al Cu Cu Cu Cu Cu Cu Cu Cu Cu Cu Cu Cu Cu Cu Cu Cu Cu Cu Cu Cu Cu Cu Cu Cu Cu Cu Cu Cu Cu Cu Cu Cu Cu Cu Cu Cu Cu Cu Sn", "lowest_form_A": [[5.3, 4.05, 1.02], [6.82, 1.18, 1.32], [2.38, 4.43, 1.5], [3.8, 1.88, 1.7], [5.43, 0.67, 26.75], [0.71, 0.08, 27.03], [3.82, 3.08, 27.09], [7.02, 2.82, 27.39], [6.14, 8.85, 1.02], [7.67, 5.98, 1.32], [3.22, 9.23, 1.5], [4.64, 6.68, 1.7], [6.27, 5.47, 26.75], [1.55, 4.88, 27.03], [4.67, 7.88, 27.09], [7.87, 7.62, 27.39], [1.46, 2.08, 0.71], [7.63, 3.55, 1.82], [1.59, 2.34, 26.37], [3.09, 0.71, 27.65], [2.31, 6.88, 0.71], [8.48, 8.35, 1.82], [2.43, 7.14, 26.37], [3.93, 5.51, 27.65], [1.45, 2.06, 3.26], [3.84, 4.23, 3.67], [6.15, 2.62, 3.7], [8.47, 4.72, 4.0], [5.28, 0.23, 5.6], [7.63, 2.38, 5.92], [2.29, 0.76, 6.05], [4.64, 2.92, 6.33], [2.28, 3.17, 7.94], [3.78, 0.53, 8.28], [6.95, 3.71, 8.32], [0.78, 1.04, 8.67], [6.1, 1.33, 10.24], [0.78, 3.45, 10.54], [3.14, 1.85, 10.72], [5.45, 4.04, 11.0], [3.1, 4.2, 12.63], [7.71, 4.83, 12.82], [4.66, 1.72, 12.98], [1.52, 2.1, 13.26], [3.07, 0.79, 15.06], [1.7, 3.55, 15.44], [6.08, 0.24, 15.62], [4.62, 2.86, 15.79], [7.1, 2.71, 17.45], [4.68, 0.56, 17.79], [2.37, 2.15, 17.75], [0.15, 0.08, 18.16], [3.25, 4.57, 19.68], [0.92, 2.42, 20.01], [6.25, 4.05, 20.12], [3.89, 1.9, 20.43], [6.26, 1.65, 22.05], [4.77, 4.3, 22.36], [1.58, 1.11, 22.43], [7.75, 3.79, 22.78], [2.42, 3.5, 24.34], [7.74, 1.41, 24.61], [5.38, 3.0, 24.82], [3.07, 0.8, 25.1], [2.29, 6.86, 3.26], [4.69, 9.04, 3.67], [6.99, 7.42, 3.7], [9.32, 9.52, 4.0], [6.13, 5.04, 5.6], [8.47, 7.18, 5.92], [3.14, 5.56, 6.04], [5.48, 7.72, 6.34], [3.12, 7.98, 7.94], [4.62, 5.33, 8.27], [7.8, 8.51, 8.34], [1.63, 5.84, 8.66], [6.94, 6.16, 10.26], [1.64, 8.24, 10.49], [3.99, 6.64, 10.7], [6.29, 8.86, 11.04], [3.95, 9.08, 12.7], [8.67, 9.58, 13.0], [5.47, 6.57, 12.98], [2.46, 6.84, 13.2], [4.05, 5.57, 15.07], [2.74, 8.37, 15.32], [7.02, 2.56, 14.65], [5.6, 7.77, 15.76], [8.0, 7.54, 17.36], [5.49, 5.37, 17.79], [3.21, 7.01, 17.77], [0.92, 4.88, 18.1], [4.13, 9.36, 19.7], [1.75, 7.23, 20.02], [7.1, 8.82, 20.14], [4.75, 6.68, 20.43], [7.1, 6.46, 22.03], [5.6, 9.09, 22.37], [2.43, 5.91, 22.42], [8.59, 8.58, 22.77], [3.27, 8.29, 24.33], [8.59, 6.21, 24.62], [6.22, 7.8, 24.82], [3.92, 5.6, 25.1], [5.32, 0.3, 3.05], [3.8, 1.76, 4.23], [2.28, 3.22, 5.39], [8.47, 4.71, 6.55], [6.12, 1.38, 7.71], [4.62, 2.86, 8.88], [3.12, 4.31, 10.07], [0.77, 0.98, 11.21], [6.96, 2.52, 12.27], [5.41, 4.08, 13.6], [3.21, 4.51, 17.12], [4.74, 3.03, 18.31], [6.24, 1.57, 19.52], [0.07, 0.11, 20.67], [2.42, 3.44, 21.81], [3.92, 1.96, 22.97], [5.4, 0.52, 24.18], [7.76, 3.89, 25.32], [6.16, 5.1, 3.05], [4.64, 6.57, 4.23], [3.13, 8.03, 5.39], [9.32, 9.51, 6.55], [6.97, 6.18, 7.72], [5.46, 7.67, 8.89], [3.97, 9.12, 10.1], [1.61, 5.75, 11.2], [7.76, 7.32, 12.32], [6.29, 8.91, 13.62], [8.02, 7.54, 14.77], [1.71, 6.05, 15.9], [4.06, 9.32, 17.13], [5.6, 7.82, 18.3], [7.11, 6.37, 19.47], [0.91, 4.9, 20.65], [3.26, 8.23, 21.81], [4.76, 6.76, 22.97], [6.25, 5.33, 24.18], [8.6, 8.69, 25.32], [-1.27, 0.4, 15.64]], "top_of_the_easiest_route_A": [[5.3, 4.05, 1.02], [6.82, 1.18, 1.32], [2.38, 4.43, 1.5], [3.8, 1.88, 1.7], [5.43, 0.67, 26.75], [0.71, 0.08, 27.03], [3.82, 3.08, 27.09], [7.02, 2.82, 27.39], [6.14, 8.85, 1.02], [7.67, 5.98, 1.32], [3.22, 9.23, 1.5], [4.64, 6.68, 1.7], [6.27, 5.47, 26.75], [1.55, 4.88, 27.03], [4.67, 7.88, 27.09], [7.87, 7.62, 27.39], [1.46, 2.08, 0.71], [7.63, 3.55, 1.82], [1.59, 2.34, 26.37], [3.09, 0.71, 27.65], [2.31, 6.88, 0.71], [8.48, 8.35, 1.82], [2.43, 7.14, 26.37], [3.93, 5.51, 27.65], [1.45, 2.05, 3.26], [3.85, 4.23, 3.67], [6.14, 2.61, 3.7], [8.47, 4.72, 3.99], [5.28, 0.22, 5.59], [7.64, 2.37, 5.91], [2.29, 0.76, 6.03], [4.64, 2.91, 6.32], [2.26, 3.16, 7.92], [3.78, 0.51, 8.25], [6.96, 3.7, 8.3], [0.79, 1.03, 8.67], [6.1, 1.31, 10.22], [0.77, 3.44, 10.56], [3.1, 1.85, 10.63], [5.48, 4.04, 10.88], [3.11, 4.3, 12.5], [7.68, 4.78, 12.75], [4.66, 1.61, 12.78], [1.72, 2.11, 13.29], [3.26, 0.65, 15.07], [1.4, 3.54, 15.6], [6.01, -0.01, 15.53], [3.9, 3.15, 14.95], [7.32, 2.94, 17.59], [4.64, 0.48, 17.94], [2.45, 2.18, 17.78], [0.2, 0.26, 18.12], [3.25, 4.59, 19.66], [0.94, 2.44, 20.04], [6.26, 4.08, 20.18], [3.9, 1.9, 20.44], [6.27, 1.66, 22.05], [4.76, 4.31, 22.4], [1.59, 1.12, 22.44], [7.75, 3.8, 22.78], [2.43, 3.5, 24.34], [7.74, 1.41, 24.62], [5.38, 3.0, 24.83], [3.08, 0.81, 25.1], [2.3, 6.86, 3.26], [4.69, 9.03, 3.67], [6.99, 7.41, 3.7], [9.32, 9.52, 3.99], [6.13, 5.03, 5.6], [8.48, 7.17, 5.91], [3.14, 5.56, 6.03], [5.49, 7.71, 6.33], [3.14, 7.98, 7.93], [4.64, 5.34, 8.24], [7.82, 8.5, 8.34], [1.63, 5.85, 8.62], [7.0, 6.17, 10.24], [1.63, 8.24, 10.48], [3.96, 6.65, 10.65], [6.32, 8.8, 11.04], [3.97, 9.04, 12.68], [8.74, 9.58, 13.02], [5.49, 6.59, 12.88], [2.35, 6.89, 13.23], [4.04, 5.75, 15.0], [2.72, 8.43, 15.35], [6.93, 2.94, 14.75], [5.65, 7.69, 15.79], [7.98, 7.68, 17.58], [5.66, 5.36, 17.63], [3.24, 6.98, 17.75], [0.99, 5.0, 18.09], [4.12, 9.37, 19.72], [1.78, 7.25, 20.03], [7.12, 8.84, 20.21], [4.75, 6.68, 20.46], [7.12, 6.46, 22.07], [5.6, 9.1, 22.38], [2.44, 5.92, 22.44], [8.61, 8.6, 22.78], [3.27, 8.3, 24.35], [8.58, 6.21, 24.62], [6.23, 7.81, 24.84], [3.92, 5.6, 25.1], [5.32, 0.3, 3.05], [3.8, 1.76, 4.22], [2.28, 3.22, 5.38], [8.47, 4.7, 6.53], [6.12, 1.36, 7.7], [4.61, 2.85, 8.84], [3.11, 4.32, 10.01], [0.8, 0.97, 11.24], [6.91, 2.48, 12.3], [5.37, 4.17, 13.38], [3.26, 4.51, 17.01], [4.76, 3.12, 18.4], [6.26, 1.61, 19.51], [0.09, 0.12, 20.67], [2.43, 3.45, 21.82], [3.92, 1.97, 22.98], [5.41, 0.53, 24.18], [7.76, 3.89, 25.32], [6.16, 5.1, 3.05], [4.64, 6.56, 4.22], [3.13, 8.02, 5.38], [9.31, 9.5, 6.52], [6.98, 6.18, 7.71], [5.48, 7.66, 8.88], [3.98, 9.12, 10.07], [1.6, 5.78, 11.17], [7.86, 7.28, 12.44], [6.35, 8.83, 13.59], [5.42, 2.08, 16.38], [1.61, 6.14, 15.83], [4.08, 9.33, 17.15], [5.57, 7.79, 18.34], [7.1, 6.39, 19.53], [0.94, 4.92, 20.65], [3.26, 8.24, 21.82], [4.77, 6.78, 23.0], [6.25, 5.34, 24.19], [8.6, 8.7, 25.32], [-0.5, 1.26, 15.27]]}, "notes_on_the_results": {"doubts": ["For Sn in place of Cu, with one Cu vacancy, at the boundary: its lowest form has an atom on another element's site, and might come apart. Such forms weren't sought systematically, so other cells may have one that was missed. In r²SCAN, at the relaxations' settings, it lies 0.08 eV under the lowest relaxed form with none, from which its barriers would be that much lower. The relaxed hops of its routes don't pass that form, so its barriers assume equilibrium between the forms, and leaving it may take more.", "For Sn in place of Cu, with one Cu vacancy, at the boundary: its route along [01-1] passes a form with an atom on another element's site, and such routes weren't sought systematically.", "For Sn in place of Cu, with one Cu vacancy, at the boundary: its route along the normal to [01-1] passes a form with an atom on another element's site, and such routes weren't sought systematically.", "For Sn in place of Cu, with one Cu vacancy, in the perfect crystal: its lowest form has an atom on another element's site, and might come apart. Such forms weren't sought systematically, so other cells may have one that was missed. The relaxed hops of its routes don't pass that form, so its barriers assume equilibrium between the forms, and leaving it may take more.", "For Sn in place of Cu, with one Cu vacancy, in the perfect crystal: its route in any direction passes a form with an atom on another element's site, and such routes weren't sought systematically."]}, "run_times": ["search for forms and paths on the learned potential PET-MAD (143 atoms): 4,170 s on 16 vCPUs (Intel Xeon).", "r²SCAN relaxations of forms, paths and saddles in the DFT code, 8 runs (143 atoms): 8 to 94 s each on one H100.", "force constants on the learned potential PET-MAD, from which DFT's optimiser starts, 6 runs (143 atoms): 35 to 138 s each on 8 vCPUs (AMD EPYC, Intel Xeon).", "search for forms and paths on the learned potential PET-MAD, 11 runs (95 to 143 atoms): 3 to 1,321 s each on 8 vCPUs (AMD EPYC, Intel Xeon).", "r²SCAN single point, with a search for lower electronic states, in the DFT code, 8 runs (143 atoms): 32 to 46 s each on one H100.", "PBEsol stresses of the perfect crystal, for its lattice, in the DFT code (6 atoms): 51 s on 16 vCPUs (AMD EPYC).", "PBEsol single point, with a search for lower electronic states, in the DFT code, 3 runs (143 atoms): 18 to 22 s each on one H100.", "RPBE stresses of the perfect crystal, for its lattice, in the DFT code (6 atoms): 49 s on 16 vCPUs (AMD EPYC).", "RPBE single point, with a search for lower electronic states, in the DFT code, 3 runs (143 atoms): 18 to 22 s each on one H100.", "r²SCAN single point, with a search for lower electronic states, in the DFT code (144 atoms): 30 s on one H200.", "PBEsol single point, with a search for lower electronic states, in the DFT code (144 atoms): 15 s on one H200.", "RPBE single point, with a search for lower electronic states, in the DFT code (144 atoms): 20 s on one H200.", "r²SCAN relaxations of forms, paths and saddles in the DFT code, 15 runs (95 atoms): 162 to 547 s each on 8 vCPUs (AMD EPYC 9755).", "r²SCAN single point, with a search for lower electronic states, in the DFT code, 7 runs (95 to 96 atoms): 247 to 515 s each on 8 vCPUs (AMD EPYC, AMD EPYC 9755).", "PBEsol single point, with a search for lower electronic states, in the DFT code, 3 runs (95 to 96 atoms): 115 to 174 s each on 8 vCPUs (AMD EPYC, AMD EPYC 9755).", "RPBE single point, with a search for lower electronic states, in the DFT code, 3 runs (95 to 96 atoms): 129 to 351 s each on 8 vCPUs (AMD EPYC, AMD EPYC 9755)."]}